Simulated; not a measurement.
{"material": "I-42d CuAlS₂(101) on Ia-3 La₂O₃(110)", "family": "junctions of semiconductors and insulators", "design": {"substrate": "La2O3 Ia-3", "film": "CuAlS2", "fit": 1}, "method": "One abrupt interface between two stoichiometric slabs in vacuum, at 0 K, with the film strained to the substrate. Indices are on the axes of each space group's standard setting. Each crystal was relaxed beforehand in r²SCAN+rVV10 in VASP. The learned potential PET-MAD ranked its faces and endings, and with D3 chose the arrangement, and but for magnetic metals and some other magnets set the film's thinning and inner displacements and each slab's far face, which DFT holds as they are. r²SCAN+rVV10 in our DFT code (PAW, 480 eV, dipole correction) relaxed up to 6 Å on each side of the interface, and the same atoms of each slab alone, for up to three pairs of endings. The values are those of the pair with the highest work of separation less the cost of its two cuts, which is the potential's less what the bare slabs gain in DFT. Band edges are those of the unstrained bulk crystals in HSE06, plus any spin–orbit shift from r²SCAN in VASP, lined up by the atoms' potentials in each slab's middle, and followed to the interface along any field there.", "check_against_measurements": {"summary": "The valence offsets were compared with published measurements on 103 pairs, whatever face was measured, and the conduction offsets on 40, many of them derived from measured gaps. They were 0.91 and 0.93 eV off (root mean square). Half of the valence offsets were within 0.38 eV, but 19 missed by over 1 eV, and the worst by 3.9 eV. Sorted afterwards, those with a face that is said to be made neutral by a partly filled plane, or with a warning of a field, did no better than predicting no change, and those with a gap of over 6 eV were about 1.2 eV off. The work and the dipole are unchecked. About a fifth of the library was added after this comparison: most of its magnets, ordered alloys and semimetals, every crystal of over 24 atoms, and those with Pr, Nd or a noble gas.", "properties": {"valence offset": {"bar": "missed, with a mean error in a change of 0.92 eV, against a bar of 0.35 and 1.76 for predicting no change", "least_change_taken_as_resolved": "0.95 eV"}, "conduction offset": {"bar": "missed, with a mean error in a change of 0.70 eV, against a bar of 0.35 and 1.42 for predicting no change", "least_change_taken_as_resolved": "0.95 eV"}}}, "known_limit": "Our DFT code often warns that a k-mesh, which is shifted off Γ, lacks the crystal's symmetry. For 107 bulk crystals with that warning, the HSE06 gaps were within 0.1 eV of VASP's. Its effect on the slabs is untested.", "warnings": ["Only those faces of La₂O₃ that have small cells were tried, so it may have one of lower energy.", "Nothing tests how far the two crystals would react in time, or whether this interface could be grown. Other faces, endings or oxygen contents can give very different values."], "caution": "Some of these results are doubtful; see the notes after them.", "substrate": {"formula": "La2O3", "space_group": "Ia-3", "lattice_lengths_A": [11.335, 11.335, 11.335], "face": "(110)", "cells_in_the_ending": 1, "outer_planes_before_relaxing": "La₃O₄, LaO₂ at 0.4 Å, LaO₃ at 2.0 Å, La₃O₃ at 2.4 Å", "on_the_relaxed_bare_face": "each element's outermost atom lies at a depth of 0.0 Å for La and 0.0 Å for O", "hse06_gap_eV": 4.91, "r2scan_rvv10_gap_without_spin_orbit_coupling_eV": 3.78, "spin_orbit_coupling_included": true, "bare_ionisation_energy_eV": 5.04, "bare_electron_affinity_eV": 0.13}, "film": {"formula": "CuAlS2", "space_group": "I-42d", "lattice_lengths_A": [5.277, 5.277, 10.446], "face": "(101)", "cells_in_the_ending": 1, "outer_planes_before_relaxing": "S, Al at 0.6 Å, S at 1.1 Å, Al at 1.7 Å", "on_the_relaxed_bare_face": "each element's outermost atom lies at a depth of 0.0 Å for S, 1.1 Å for Al and 2.9 Å for Cu", "note": "The lattice lengths are the unstrained crystal's, and the bare levels the strained film's.", "hse06_gap_eV": 3.14, "r2scan_rvv10_gap_without_spin_orbit_coupling_eV": 2.24, "spin_orbit_coupling_included": true, "bare_ionisation_energy_eV": 6.46, "bare_electron_affinity_eV": 3.32}, "fit": "3 cells of CuAlS₂(101) on 1 of La₂O₃(110), with [1-3-1] along [1-1-1], in 90.8 Å² and 196 atoms; the film is strained by +1.2% and −3.1% in the plane and +0.7% along its normal", "values": {"valence_offset_eV": 1.52, "conduction_offset_eV": -0.26, "work_of_separation_J_per_m2": 1.49, "shortest_distance_across_A": 1.72, "interface_dipole_eV": 2.93, "alignment": "straddling (type I), with the lower conduction edge in CuAlS₂ and the higher valence edge in CuAlS₂"}, "standard_errors": {}, "definitions": {"valence_offset_eV": "The film's valence edge less the substrate's.", "conduction_offset_eV": "The film's conduction edge less the substrate's.", "work_of_separation_J_per_m2": "The energy to part the interface into two relaxed slabs, with the film still strained.", "shortest_distance_across_A": "The shortest distance between an atom of the substrate and one of the film.", "interface_dipole_eV": "How far joining raises the film's levels against the substrate's, from where a common vacuum level puts them."}, "search": ["the learned potential PET-MAD, with D3's dispersion, relaxed 128 placings of 4 pairs of endings, and has a work of separation of 1.50 J/m² for this one", "La₂O₃ ends, before relaxing and in one cell of its face, in La₃O₄, LaO₂ at 0.4 Å, LaO₃ at 2.0 Å, La₃O₃ at 2.4 Å", "CuAlS₂ ends, before relaxing and in one cell of its face, in S, Al at 0.6 Å, S at 1.1 Å, Al at 1.7 Å"], "other_endings": ["in the same DFT with La₂O₃ ending in LaO₃, La₃O₃ at 0.4 Å, La₃O₄ at 2.2 Å, LaO₂ at 2.5 Å, which ranks 0.08 J/m² behind: valence offset +0.95 eV, conduction offset −0.83 eV, dipole +2.24 eV and work of separation 1.41 J/m², with a bare ionisation energy of 5.17 eV for La₂O₃ and Al–O nearest across (its joined cell's furthest atom, of Al, moved 1.19 Å)", "in the same DFT with La₂O₃ ending in LaO₃, La₃O₃ at 0.4 Å, La₃O₄ at 2.2 Å, LaO₂ at 2.5 Å and CuAlS₂ ending in Cu, S at 0.6 Å, Cu at 1.2 Å, S at 1.8 Å, which ranks 0.53 J/m² behind: valence offset +1.20 eV, conduction offset −0.58 eV, dipole +2.25 eV and work of separation 0.96 J/m², with a bare ionisation energy of 5.17 eV for La₂O₃, a bare ionisation energy of 6.22 eV for CuAlS₂ and Cu–O nearest across (its joined cell's furthest atom, of Cu, moved 1.78 Å; less sure, for a rearranged joined cell and the start of a reaction or of mixing)"], "bonding": "shortest distance across 1.72 Å (Al–O, the film's atom first); contacts within 1.17 times their covalent radii and 0.7 Å of both atoms' shortest: Al–O 3.3 per nm² at 1.72–1.75 Å, S–La 8.8 per nm² at 2.87–3.55 Å", "structure": {"cell_A": [[9.816, 0.0, 0.0], [-3.272, 9.255, 0.0], [0.0, 0.0, 51.2]], "symbols": "O La O O La La O O La O La O O O La La O O O La O La O O La La O O La O La O O O La La O O O La O La O O La La O O La O La O O O La La O O O La O La O O La La O O La O La O O O La La O O O La O La O O La La O O La O La O O O La La O O O La Cu S Cu S Al S Al S Cu S Cu S Al S Al S Cu S Cu S Al S Al S Cu S Cu S Al S Al S Cu S Cu S Al S Al S Cu S Cu S Al S Al S Cu S Cu S Al S Al S Cu S Cu S Al S Al S Cu S Cu S Al S Al S Cu S Cu S Al S Al S Cu S Cu S Al S Al S Cu S Cu S Al S Al S", "substrate_atoms": 100, "positions_from_the_learned_potential_A": [[0.89, 4.56, 6.77], [4.71, 0.27, 6.82], [4.1, 2.51, 6.84], [7.11, 6.4, 6.97], [1.66, 2.4, 7.06], [4.95, 6.99, 7.03], [2.65, 7.5, 7.05], [-0.66, 2.12, 7.3], [-1.37, 4.48, 7.21], [2.57, 0.05, 7.38], [1.82, 5.77, 8.54], [5.63, 8.33, 8.71], [5.63, 0.94, 8.8], [4.32, 5.66, 8.75], [4.75, 3.27, 8.93], [-1.8, 7.83, 8.83], [7.13, 3.61, 9.03], [2.26, 3.37, 9.08], [-0.55, 5.78, 9.03], [8.03, 1.32, 9.14], [-0.79, 9.17, 10.63], [4.72, 7.08, 10.72], [2.24, 6.9, 10.69], [-0.53, 2.46, 10.85], [-1.62, 4.64, 10.93], [4.9, 0.01, 10.93], [7.09, 6.81, 10.98], [4.31, 2.36, 11.14], [1.83, 2.19, 11.14], [7.34, 0.05, 11.22], [-1.45, 7.97, 12.68], [7.1, 3.46, 12.75], [4.31, 5.95, 12.77], [-0.55, 5.64, 12.84], [1.82, 6.05, 12.91], [8.37, 1.42, 12.91], [2.23, 3.67, 12.98], [0.9, 8.36, 13.05], [0.9, 0.9, 13.07], [4.72, 3.6, 13.14], [4.17, 9.25, 14.61], [7.99, 4.76, 14.68], [-2.49, 7.17, 14.7], [4.06, 2.02, 14.82], [4.91, 6.94, 14.91], [1.64, 2.31, 14.91], [-0.78, 2.61, 15.0], [2.49, 6.72, 15.12], [1.82, 9.12, 15.14], [5.65, 4.64, 15.21], [8.37, 1.02, 16.69], [2.38, 3.73, 16.76], [-0.9, 5.52, 16.77], [1.04, 0.95, 16.85], [-1.82, 7.83, 16.92], [4.72, 3.21, 16.92], [0.55, 8.24, 16.98], [5.5, 7.94, 17.06], [5.99, 1.17, 17.07], [1.45, 5.92, 17.14], [5.76, 4.56, 18.62], [1.45, 2.45, 18.69], [8.77, 2.27, 18.71], [2.72, 7.07, 18.83], [4.91, 0.0, 18.92], [-1.64, 4.63, 18.92], [3.82, 2.18, 19.01], [-2.23, 6.98, 19.13], [5.09, 6.81, 19.15], [0.78, 4.7, 19.22], [5.1, 3.37, 20.73], [0.54, 8.12, 20.77], [1.05, 1.37, 20.76], [5.97, 1.03, 20.87], [8.32, 1.4, 20.95], [1.81, 6.04, 20.87], [5.47, 8.31, 20.89], [7.52, 3.77, 21.11], [4.18, 5.57, 21.06], [-1.89, 8.24, 21.1], [0.86, 4.49, 22.5], [4.67, 0.12, 22.7], [3.92, 2.47, 22.63], [7.21, 6.73, 22.88], [1.57, 2.23, 22.85], [4.85, 6.97, 22.95], [2.47, 7.3, 22.94], [9.35, 1.0, 23.14], [-1.5, 4.6, 23.31], [2.4, 0.02, 23.04], [1.76, 5.62, 24.48], [5.7, 7.95, 25.44], [4.34, 1.0, 25.31], [4.04, 5.19, 24.11], [4.85, 3.2, 24.74], [-1.66, 8.02, 24.76], [6.95, 2.66, 23.97], [-0.05, 3.58, 25.17], [-0.34, 6.36, 24.38], [8.35, 1.21, 25.08], [3.89, 8.16, 43.81], [4.44, 6.22, 44.43], [2.61, 6.0, 43.19], [-2.19, 6.87, 42.86], [5.48, 6.15, 42.47], [1.28, 7.08, 41.76], [7.95, 0.2, 41.16], [4.8, 7.29, 40.6], [2.68, 6.69, 39.99], [-1.52, 7.56, 39.4], [6.16, 6.98, 38.81], [1.94, 7.87, 38.17], [4.21, 4.18, 37.63], [5.4, 8.19, 37.03], [3.32, 7.56, 36.42], [3.46, 5.39, 35.87], [6.8, 7.89, 35.25], [2.6, 8.77, 34.66], [4.83, 5.1, 34.06], [6.06, 9.07, 33.43], [3.97, 8.47, 32.88], [4.07, 6.3, 32.29], [2.0, 5.63, 31.71], [-2.22, 6.56, 31.12], [5.47, 6.0, 30.53], [1.24, 6.77, 29.93], [7.78, 0.12, 29.23], [4.66, 7.15, 28.74], [2.61, 6.41, 28.19], [-1.73, 7.4, 27.7], [5.94, 7.03, 26.9], [2.02, 7.66, 26.48], [-1.56, 5.08, 43.81], [-1.01, 3.14, 44.43], [6.98, 2.91, 43.19], [2.17, 3.78, 42.86], [0.03, 3.07, 42.47], [5.64, 3.99, 41.76], [-0.77, 6.37, 41.16], [-0.65, 4.2, 40.6], [7.04, 3.6, 39.99], [2.84, 4.48, 39.4], [0.71, 3.89, 38.81], [6.3, 4.78, 38.17], [8.57, 1.1, 37.63], [-0.06, 5.1, 37.03], [7.69, 4.48, 36.42], [7.82, 2.31, 35.87], [1.34, 4.8, 35.25], [6.96, 5.68, 34.66], [-0.62, 2.01, 34.06], [0.6, 5.99, 33.43], [-1.49, 5.38, 32.88], [8.43, 3.22, 32.29], [6.35, 2.6, 31.67], [2.16, 3.48, 31.08], [0.03, 2.87, 30.54], [5.58, 3.81, 29.9], [-0.86, 6.09, 29.33], [-0.68, 3.93, 28.64], [6.97, 3.6, 28.15], [2.64, 4.3, 27.3], [0.55, 3.45, 26.79], [6.5, 4.9, 26.38], [2.8, 1.99, 43.81], [3.35, 0.05, 44.43], [-1.75, 9.08, 43.19], [6.53, 0.7, 42.86], [1.12, 9.24, 42.47], [0.19, 0.91, 41.76], [3.59, 3.28, 41.16], [3.71, 1.12, 40.6], [1.59, 0.52, 39.99], [7.2, 1.39, 39.4], [5.07, 0.81, 38.81], [0.84, 1.7, 38.17], [-0.16, 7.27, 37.63], [4.31, 2.02, 37.03], [2.23, 1.39, 36.42], [-0.9, 8.48, 35.87], [5.71, 1.72, 35.25], [1.51, 2.6, 34.66], [0.47, 8.18, 34.06], [4.97, 2.9, 33.43], [2.88, 2.3, 32.88], [2.98, 0.13, 32.29], [-2.37, 8.73, 31.7], [6.49, 0.42, 31.13], [1.13, 8.97, 30.55], [0.1, 0.66, 29.96], [3.46, 3.2, 29.17], [3.66, 0.94, 28.79], [1.59, 0.24, 28.36], [6.83, 1.41, 27.58], [4.81, 0.51, 26.89], [1.11, 1.31, 26.47]], "relaxed_positions_A": [[0.89, 4.56, 6.77], [4.71, 0.27, 6.82], [4.1, 2.51, 6.84], [7.11, 6.4, 6.97], [1.66, 2.4, 7.06], [4.95, 6.99, 7.03], [2.65, 7.5, 7.05], [-0.66, 2.12, 7.3], [-1.37, 4.48, 7.21], [2.57, 0.05, 7.38], [1.82, 5.77, 8.54], [5.63, 8.33, 8.71], [5.63, 0.94, 8.8], [4.32, 5.66, 8.75], [4.75, 3.27, 8.93], [-1.8, 7.83, 8.83], [7.13, 3.61, 9.03], [2.26, 3.37, 9.08], [-0.55, 5.78, 9.03], [8.03, 1.32, 9.14], [-0.79, 9.17, 10.63], [4.72, 7.08, 10.72], [2.24, 6.9, 10.69], [-0.53, 2.46, 10.85], [-1.62, 4.64, 10.93], [4.9, 0.01, 10.93], [7.09, 6.81, 10.98], [4.31, 2.36, 11.14], [1.83, 2.19, 11.14], [7.34, 0.05, 11.22], [-1.45, 7.97, 12.68], [7.1, 3.46, 12.75], [4.31, 5.95, 12.77], [-0.55, 5.64, 12.84], [1.82, 6.05, 12.91], [8.37, 1.42, 12.91], [2.23, 3.67, 12.98], [0.9, 8.36, 13.05], [0.9, 0.9, 13.07], [4.72, 3.6, 13.14], [4.17, 9.25, 14.61], [7.99, 4.76, 14.68], [-2.49, 7.17, 14.7], [4.06, 2.02, 14.82], [4.91, 6.94, 14.91], [1.64, 2.31, 14.91], [-0.78, 2.61, 15.0], [2.49, 6.72, 15.12], [1.82, 9.12, 15.14], [5.65, 4.64, 15.21], [8.37, 1.02, 16.69], [2.38, 3.73, 16.76], [-0.9, 5.52, 16.77], [1.04, 0.95, 16.85], [-1.82, 7.83, 16.92], [4.72, 3.21, 16.92], [0.55, 8.24, 16.98], [5.5, 7.94, 17.06], [5.99, 1.17, 17.07], [1.45, 5.92, 17.14], [5.76, 4.56, 18.62], [1.45, 2.45, 18.69], [8.77, 2.27, 18.71], [2.72, 7.07, 18.83], [4.91, 0.0, 18.92], [-1.64, 4.63, 18.92], [3.82, 2.18, 19.01], [-2.23, 6.98, 19.13], [5.09, 6.81, 19.15], [0.78, 4.7, 19.22], [5.11, 3.37, 20.74], [0.55, 8.12, 20.79], [1.04, 1.38, 20.79], [5.98, 1.04, 20.87], [8.32, 1.41, 20.96], [1.82, 6.05, 20.88], [5.47, 8.31, 20.89], [7.53, 3.77, 21.12], [4.17, 5.57, 21.06], [-1.89, 8.25, 21.12], [0.84, 4.5, 22.51], [4.67, 0.13, 22.72], [3.92, 2.48, 22.66], [7.2, 6.72, 22.89], [1.56, 2.24, 22.88], [4.84, 6.98, 22.95], [2.48, 7.33, 22.98], [9.34, 0.94, 23.18], [-1.49, 4.6, 23.31], [2.39, 0.02, 23.07], [1.76, 5.64, 24.51], [5.68, 7.95, 25.47], [4.36, 1.01, 25.34], [4.02, 5.17, 24.1], [4.85, 3.2, 24.78], [-1.7, 8.01, 24.77], [6.95, 2.64, 23.98], [0.04, 3.58, 25.15], [-0.36, 6.37, 24.4], [8.34, 1.2, 25.1], [3.9, 8.16, 43.87], [4.45, 6.22, 44.48], [2.62, 5.99, 43.24], [-2.19, 6.86, 42.91], [5.49, 6.15, 42.53], [1.29, 7.07, 41.81], [7.96, 0.19, 41.21], [4.81, 7.28, 40.66], [2.68, 6.68, 40.04], [-1.52, 7.56, 39.45], [6.17, 6.97, 38.86], [1.94, 7.86, 38.23], [4.21, 4.18, 37.68], [5.4, 8.18, 37.08], [3.33, 7.56, 36.47], [3.47, 5.39, 35.92], [6.8, 7.88, 35.3], [2.61, 8.76, 34.71], [4.84, 5.09, 34.12], [6.07, 9.07, 33.48], [3.97, 8.46, 32.94], [4.07, 6.3, 32.34], [2.01, 5.63, 31.75], [-2.21, 6.56, 31.17], [5.48, 6.0, 30.57], [1.25, 6.77, 29.98], [7.78, 0.12, 29.3], [4.66, 7.15, 28.78], [2.61, 6.41, 28.23], [-1.74, 7.4, 27.72], [5.93, 7.02, 26.93], [1.99, 7.66, 26.53], [-1.55, 5.07, 43.87], [-1.01, 3.13, 44.48], [6.98, 2.91, 43.24], [2.18, 3.78, 42.91], [0.04, 3.06, 42.53], [5.65, 3.99, 41.81], [-0.77, 6.36, 41.21], [-0.65, 4.2, 40.66], [7.05, 3.6, 40.04], [2.85, 4.47, 39.45], [0.72, 3.89, 38.86], [6.3, 4.78, 38.23], [8.58, 1.09, 37.68], [-0.05, 5.1, 37.08], [7.69, 4.47, 36.47], [7.83, 2.3, 35.92], [1.35, 4.8, 35.3], [6.97, 5.68, 34.71], [-0.62, 2.01, 34.12], [0.61, 5.98, 33.48], [-1.48, 5.38, 32.94], [8.44, 3.21, 32.34], [6.35, 2.6, 31.71], [2.16, 3.48, 31.14], [0.03, 2.88, 30.57], [5.6, 3.81, 29.94], [-0.84, 6.1, 29.36], [-0.66, 3.93, 28.65], [6.98, 3.59, 28.18], [2.66, 4.3, 27.33], [0.58, 3.44, 26.8], [6.52, 4.89, 26.41], [2.81, 1.99, 43.87], [3.36, 0.05, 44.48], [-1.74, 9.08, 43.24], [6.54, 0.69, 42.91], [1.13, 9.23, 42.53], [0.19, 0.9, 41.81], [3.59, 3.28, 41.21], [3.72, 1.11, 40.66], [1.59, 0.51, 40.04], [7.21, 1.39, 39.45], [5.08, 0.8, 38.86], [0.85, 1.69, 38.23], [-0.15, 7.26, 37.68], [4.31, 2.01, 37.08], [2.24, 1.39, 36.47], [-0.9, 8.47, 35.92], [5.71, 1.71, 35.3], [1.52, 2.59, 34.71], [0.48, 8.18, 34.12], [4.97, 2.9, 33.48], [2.88, 2.29, 32.94], [2.98, 0.13, 32.34], [-2.36, 8.72, 31.75], [6.49, 0.42, 31.18], [1.14, 8.98, 30.58], [0.1, 0.66, 30.02], [3.47, 3.19, 29.23], [3.65, 0.94, 28.82], [1.58, 0.23, 28.4], [6.83, 1.41, 27.63], [4.81, 0.52, 26.92], [1.09, 1.29, 26.5]], "largest_force_eV_per_A": 0.05}, "notes_on_the_results": {"warnings": ["The joined cell has rearranged, moving an atom of O in La₂O₃ by 2.2 Å, and another search could end elsewhere."]}, "run_times": ["structure search with the learned potential PET-MAD and D3 (196 atoms): 1,366 s on 16 vCPUs (AMD EPYC).", "r²SCAN+rVV10 potentials and edges of a bulk crystal in our DFT code, 2 runs (8 to 40 atoms): 6 to 14 s each on 16 vCPUs (AMD EPYC).", "HSE06 band edges of a bulk crystal in our DFT code (40 atoms): 18 s on 60 vCPUs (AMD EPYC).", "HSE06 band edges of a bulk crystal in our DFT code (8 atoms): 15 s on 16 vCPUs (AMD EPYC).", "r²SCAN+rVV10 relaxation of a slab in our DFT code, 7 runs (96 to 196 atoms): 70 to 1,328 s each on 16 vCPUs (AMD EPYC, Intel Xeon).", "r²SCAN+rVV10 single point of a slab in our DFT code, 7 runs (96 to 196 atoms): 31 to 305 s each on 16 vCPUs (Intel Xeon)."]}